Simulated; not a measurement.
{"series": "Adsorption of GaMe3 on α-Al₂O₃(0001)", "what_changes": "how the surface is ended", "about": "These values are gathered from the members' own records, and the series may have further members that aren't given here. A pair of members is compared in the methods that have both. The methods disagree on it if two put it in opposite orders, each by more than any stated margin, and it's otherwise too close to tell if one is within that margin. Signs are counted likewise. A percentage is null where the mean size is within the margin. Agreement between methods doesn't show that they're right.", "quantities": [{"quantity": "adsorption energy, in eV", "methods_and_checks": ["Plane-wave PAW DFT, with one adsorbate in a periodic slab's cell. A learned potential proposed the poses, r²SCAN+rVV10 relaxed the best, and the other functionals took its lowest structure, which they relaxed again on metals and left as it was elsewhere, so another form may be lower in them. Each value is for the lowest structure found in which the adsorbate stays whole, counted from the clean slab and the free adsorbate, and is negative for binding. A member that reacted in every start, or in effect in its lowest structure, is missing. Reactions weren't searched for and no barrier was calculated, so a member with no remark on a lower product may be only metastable too. Members can also differ in their cell, as each one's coverage shows, and unlike surfaces in their slab's thickness and in how fully they're ended."], "members": [{"member": "bare α-Al₂O₃(0001)", "note": "0.7 per nm²; Ga bonded to the surface's O at 2.00 Å; the search also met a lower product of a reaction, at -3.02 eV in r²SCAN+rVV10; its class is unchecked against measurements", "r²SCAN+rVV10": -1.8, "rev-vdW-DF2": -1.49, "RPBE-D3": -1.41, "HSE06-D3": -1.85, "ωB97M-V": -1.76}, {"member": "chlorinated α-Al₂O₃(0001), with 5.1 terminal Cl and 5.1 bridging OH per nm²", "note": "0.7 per nm²; Ga partly bonded to the surface's Cl at 2.83 Å; its class is unchecked against measurements", "r²SCAN+rVV10": -0.46, "rev-vdW-DF2": -0.35, "RPBE-D3": -0.33, "HSE06-D3": -0.5, "ωB97M-V": -0.47}, {"member": "fluorinated α-Al₂O₃(0001), with 15.3 bridging F per nm²", "note": "0.7 per nm²; no bond to the surface; its class is unchecked against measurements", "r²SCAN+rVV10": -0.4, "rev-vdW-DF2": -0.33, "RPBE-D3": -0.4, "HSE06-D3": -0.49, "ωB97M-V": -0.42}, {"member": "fluorinated α-Al₂O₃(0001), with 5.1 terminal F and 5.1 bridging F per nm²", "note": "0.7 per nm²; C bonded to the surface's Al at 2.02 Å, with 1 Ga–C bond much stretched, with 1 Al–F bond of the slab opened; the search also met a lower product of a reaction, at -1.85 eV in r²SCAN+rVV10; its class is unchecked against measurements; its own record has a doubt", "r²SCAN+rVV10": -1.05, "rev-vdW-DF2": -0.83, "RPBE-D3": -0.73, "HSE06-D3": -1.02, "ωB97M-V": -0.99}, {"member": "hydroxylated α-Al₂O₃(0001), with 15.3 bridging OH per nm²", "note": "0.7 per nm²; Ga bonded to the surface's O at 2.12 Å; its class is unchecked against measurements", "r²SCAN+rVV10": -1.2, "rev-vdW-DF2": -0.99, "RPBE-D3": -1.0, "HSE06-D3": -1.24, "ωB97M-V": -1.2}, {"member": "hydroxylated α-Al₂O₃(0001), with 5.1 terminal OH and 5.1 bridging OH per nm²", "note": "0.7 per nm²; Ga bonded to the surface's O at 2.10 Å; its class is unchecked against measurements", "r²SCAN+rVV10": -1.0, "rev-vdW-DF2": -0.75, "RPBE-D3": -0.74, "HSE06-D3": -0.99, "ωB97M-V": -0.95}], "agreement": {"margin": 0.05, "all methods": {"on_each_member's_sign": {"agree": 6, "disagree": 0}, "on_each_pair's_order": {"agree": 13, "disagree": 1, "too_close_to_tell": 1}}, "rev-vdW-DF2 against r²SCAN+rVV10": {"on_each_member's_sign": {"agree": 6, "disagree": 0}, "on_each_pair's_order": {"agree": 13, "disagree": 0, "too_close_to_tell": 2}, "mean_difference": 0.195, "mean_absolute_difference_as_percent_of_the_mean_size": 19.8, "mean_absolute_difference_in_changes_between_members_as_percent_of_their_mean_size": 17.6}, "RPBE-D3 against r²SCAN+rVV10": {"on_each_member's_sign": {"agree": 6, "disagree": 0}, "on_each_pair's_order": {"agree": 13, "disagree": 1, "too_close_to_tell": 1}, "mean_difference": 0.217, "mean_absolute_difference_as_percent_of_the_mean_size": 22.0, "mean_absolute_difference_in_changes_between_members_as_percent_of_their_mean_size": 27.8}, "HSE06-D3 against r²SCAN+rVV10": {"on_each_member's_sign": {"agree": 6, "disagree": 0}, "on_each_pair's_order": {"agree": 13, "disagree": 0, "too_close_to_tell": 2}, "mean_difference": -0.03, "mean_absolute_difference_as_percent_of_the_mean_size": 4.4, "mean_absolute_difference_in_changes_between_members_as_percent_of_their_mean_size": 8.4}, "ωB97M-V against r²SCAN+rVV10": {"on_each_member's_sign": {"agree": 6, "disagree": 0}, "on_each_pair's_order": {"agree": 13, "disagree": 0, "too_close_to_tell": 2}, "mean_difference": 0.02, "mean_absolute_difference_as_percent_of_the_mean_size": 3.0, "mean_absolute_difference_in_changes_between_members_as_percent_of_their_mean_size": 6.7}}}]}